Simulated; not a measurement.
{"property": "local vibrational modes of a defect", "host": "SiGe, ordered as zinc blende (the real alloy is random)", "formula": "SiGe", "defect": "P on a site of Ge paired with Sb on a site of Si", "symbol": "P_Ge–Sb_Si", "charge": "0", "space_group_of_the_host": "F-43m", "series": ["Local modes of P on a site of Ge paired with another defect, in SiGe, ordered as zinc blende (the real alloy is random)", "Local modes of P_Ge–Sb_Si in SiGe, ordered as zinc blende (the real alloy is random), by charge", "Local modes of P_Ge–Sb_Si(0) across hosts"], "method": "Every value is calculated by DFT, and not measured, in the plane-wave PAW program VASP 6.6.1, and is in the meta-GGA r²SCAN unless it's under another method's name. The cell has 64 sites, on the lattice of r²SCAN in our DFT code, with a shifted 2×2×2 k-mesh, a cutoff of 500 eV and the PAW files Ge_d, P_GW, Sb_GW and Si. Each run began with a rough one in PBEsol. The form and spin that it starts from were the lowest at this charge in HSE06, in a search of many sites, shapes and spins in our DFT code, on an earlier build, in which this charge is stable for some Fermi levels. That leaves out states whose carrier spreads into the host's bands. Such a search misses a lower form in about 4% of cases. r²SCAN relaxed that start, and moved the light atom (P#1) by ±0.02 Å along three axes. The other force constants began as the perfect supercell's in r²SCAN, with guessed springs for new bonds. Those that a local mode needs were then calculated, by further moves along it, until at least 95% of it lay along calculated moves. That analysis is by our own code. To compare methods, r²SCAN, the screened hybrid HSE06 and the GGAs PBEsol and RPBE were each set to relax the defect in a cell of 64 sites with one k-point, and to move it there along the highest of those modes, up to three (only the highest of a degenerate set), allowing for a small change in their shape. All keep that one lattice. Each method's own would change its values. There is no dispersion term, spin–orbit coupling, temperature or zero-point expansion of the lattice.", "lab_check": "For modes of heavier atoms, r²SCAN passed a check against 45 measured lines in semiconductors, with none in an oxide. It found no mode for one. Its harmonic values of the rest were 2.0% off on average and 9% at worst, and its changes between defects in one host were 8% off, with the right sign in 269 of the 270 that were over 3%. HSE06 was about 2% off, and PBEsol and RPBE 3 to 4% too low. Over both H and heavier atoms, 45 isotope shifts were 4.6% off. Most of the measured lines were read in abstracts, reviews and tables, and no mode in a gap of the host's bands was among them.", "known_error": "No larger cell was tried in this host. In silicon, a cell of this size with this k-mesh mostly gave wavenumbers up to 3% lower than one of 216 sites, and another structure for H beside Pt or Ag. Harder PAW files at 950 eV changed 115 defects' modes by 0.5% on average and 7% at most. Moving every atom changed three defects' by at most 0.2%. A mode near a band's edge can count as local in one cell and not in another, and one can be missed if it's weakly localised, above all in a gap, or if it lies mostly on a displaced neighbour. Under 1,000 cm⁻¹ HSE06's values, which come from its forces, are now and then rough. ", "definitions": "A local mode here lies outside the perfect crystal's phonon bands (over 1% above their top, or in a gap and 2.5% clear of them), and has at least 30% of its kinetic energy on the light atoms and their neighbours. The defect's other atoms may have modes of their own, which are given apart, and only where they were calculated and lie over 2% above the bands. The point group is that of the atoms within about 3 Å of the defect, to 0.05 Å. Modes that it makes degenerate are given as one, at their mean, since the cell's shape and its k-points can split them, and can lower the point group too. Wavenumbers are harmonic unless they're called anharmonic, and are for each element's commonest isotope. Whether a mode shows in infrared absorption or Raman scattering isn't calculated. A light atom's force constants and own wavenumbers are with every other atom held, along its three principal axes, and aren't lines of a spectrum. Its quartiles are those of the wavenumbers among which its kinetic energy along that axis is shared once all atoms move. Inside the host's bands these are rough, since they rest mostly on the perfect crystal's force constants, and are no sharp lines. A small v is a vacancy.", "notes": ["The perfect host's force constants were calculated with the PAW file Ge_d_GW in place of Ge_d.", "HSE06 has no values, as by our test it relaxed to another structure, or put the unpaired electrons elsewhere.", "PBEsol has no values, as by our test it relaxed to another structure, or put the unpaired electrons elsewhere."], "structure_in_r²SCAN": {"shape": "One P lies between the sites, with 3 Si at 2.26 Å. One Sb lies on a 4-fold site of Si, with 3 Ge at 2.62 Å and 1 P at 3.18 Å. A 4-fold site of Ge is empty, 1.05 Å from the P and 2.14 Å from the Sb. Those two atoms are 3.18 Å apart.", "point_group": "C3v", "atoms_Å": {"P#1": "0.000 0.000 0.000", "Si#2": "0.823 -1.943 -0.822", "Si#3": "-1.943 0.822 -0.822", "Si#4": "0.823 0.822 1.943", "Sb#5": "-1.836 -1.839 1.839"}, "largest_force_left_eV/Å": 0.009}, "electrons_in_r²SCAN": {"net_spin_μB": 0, "least_gap_within_one_spin_at_the_k_point_eV": 0.94, "energies_of_other_net_spins_above_it_unrelaxed_with_64_sites_and_one_k_point_eV": {"2 μB": 0.61}}, "top_of_the_host's_phonon_bands_in_r²SCAN": "416 cm⁻¹, from the force constants of a perfect cell of 216 sites.", "local_modes": [{"r²SCAN_wavenumber_cm⁻¹": 477, "degeneracy": 2, "split_in_this_cell_into_cm⁻¹": [478, 477], "lies": "15% above the host's phonon bands", "shares_of_its_kinetic_energy": {"P#1": 0.47, "Si#2": 0.17, "Si#3": 0.17, "Si#4": 0.17}, "by_method_with_64_sites_and_one_k_point_cm⁻¹": {"r²SCAN": 463, "RPBE": 461}, "methods'_range_as_%_of_their_mean": 0.3}], "light_atoms_in_r²SCAN": [{"atom": "P#1", "neighbours_Å": {"Si#3": 2.264, "Si#2": 2.264, "Si#4": 2.265}, "principal_axes": [{"axis": "0.81 -0.47 0.35", "force_constant_eV/Å²": 15.4, "own_wavenumber_cm⁻¹": 368, "quartiles_cm⁻¹": [220, 370, 480]}, {"axis": "0.07 0.67 0.74", "force_constant_eV/Å²": 15.4, "own_wavenumber_cm⁻¹": 367, "quartiles_cm⁻¹": [220, 370, 480]}, {"axis": "0.58 0.58 -0.58", "force_constant_eV/Å²": 2.07, "own_wavenumber_cm⁻¹": 135, "quartiles_cm⁻¹": [130, 130, 150]}]}], "bonds_by_method_with_64_sites_and_one_k_point_Å": {"mean from P#1 to Si#3, Si#2 and Si#4": {"r²SCAN": 2.253, "RPBE": 2.259}}, "host_crystal": {"primitive_cell_Å": ["2.7734 -2.7734 0.0000", "-2.7734 0.0000 -2.7734", "2.7734 2.7734 0.0000"], "supercell_matrices": {"64 sites": [[2, 4, 2], [2, 0, 2], [2, 0, -2]]}}, "run_times": ["r²SCAN relaxation, force constants and local modes, in VASP, in the small cell, on a 2×2×2 k-mesh (64 atoms): 2,969 s on 32 vCPUs (AMD EPYC).", "r²SCAN relaxation and displacements, in VASP, in the small cell (64 atoms): 882 s on 16 vCPUs (Intel Xeon).", "HSE06 relaxation and displacements, in VASP, in the small cell (64 atoms): 2,036 s on 32 vCPUs (AMD EPYC).", "PBEsol relaxation and displacements, in VASP, in the small cell (64 atoms): 586 s on 16 vCPUs (AMD EPYC).", "RPBE relaxation and displacements, in VASP, in the small cell (64 atoms): 285 s on 16 vCPUs (Intel Xeon).", "r²SCAN single point at another spin, in VASP, in the small cell (64 atoms): 196 s on 16 vCPUs (AMD EPYC)."]}